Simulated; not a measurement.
{"formula": "BaNi4Ga2", "space_group": "P4_2/mnm", "property": "Bader charges", "method": {"name": "r²SCAN, with Bader's analysis of the density", "program": "our DFT code", "known_error": "In our tests on over 100 crystals, our DFT code's and VASP's mean charges of an element differed by 0.01 e in the median, and by about 0.3 e at most, in perchlorates, where our DFT code's match a calculation with all the electrons."}, "notes": ["A Bader charge is not an oxidation state: in a salt it's usually smaller, and in an alloy it also counts how the atoms share the space.", "Our own script averages the atoms' charges, and gives any maximum of the density on a bond between two like atoms of a non-metal or metalloid to those atoms.", "Electrons between the atoms, as in an electride, count as an atom's unless the density has a maximum there."], "caution": "The crystal's structure or ground state is in some doubt; see the notes after the results.", "values": {"mean_charges_e": {"Ba": 1.07, "Ni": -0.26, "Ga": -0.02}, "mean_basin_volumes_Å3": {"Ba": 22.7, "Ni": 14.0, "Ga": 15.8}}, "structure": {"cell": {"a": 7.775, "c": 3.649}, "sites": [["Ba", "2a", 0, 0, 0], ["Ni", "8i", 0.1368, 0.5768, 0], ["Ga", "4f", 0.2689, 0.2689, 0]], "relaxed_in": "r²SCAN", "starting_structure": "a guess, made by putting other elements into a known structure and scaling its cell"}, "ground_state": {"method": "r²SCAN", "program": "our DFT code", "energy_above_hull_meV_per_atom": 195, "magnetic_order": "ferromagnetic"}, "notes_on_the_results": {"notes": ["The remaining notes are on the crystal's structure and ground state.", "DFT often gives a metal weak moments that the real one lacks, so this one's may not be real."]}, "run_times": {"this_property": ["Our DFT code, r²SCAN single point with Bader charges (14 atoms, 400 k-points, spin-polarised): 26 s on 16 vCPUs (AMD EPYC)."]}}